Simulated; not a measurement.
{"formula": "KCaAt3", "space_group": "Cmcm", "property": "Bader charges", "method": {"name": "r²SCAN+rVV10, with Bader's analysis of the density", "program": "our DFT code", "known_error": "In our tests on over 100 crystals, our DFT code's and VASP's mean charges of an element differed by 0.01 e in the median, and by about 0.3 e at most, in perchlorates, where our DFT code's match a calculation with all the electrons."}, "notes": ["A Bader charge is not an oxidation state: in a salt it's usually smaller, and in an alloy it also counts how the atoms share the space.", "Our own script averages the atoms' charges, and gives any maximum of the density on a bond between two like atoms of a non-metal or metalloid to those atoms.", "The values leave out spin–orbit coupling.", "The remaining notes are on the crystal's structure and ground state.", "Nearly all the compounds of At from which the hull is built are copies of like elements' compounds, so a missing competing phase is likelier than usual.", "Spin–orbit coupling, left out unless a result names it, is strong in At. In our r²SCAN tests it raised four astatides' formation energies by 0.2 eV per At atom, lowered KAtF₄'s by as much, and narrowed the astatides' gaps by up to 0.9 eV.", "The gap in r²SCAN+rVV10 is typically 20 to 30% too narrow, by our tests.", "With spin–orbit coupling a gap in r²SCAN+rVV10 is usually too narrow, so it needn't be nearer the real one than the gap without."], "values": {"mean_charges_e": {"K": 0.83, "Ca": 1.5, "At": -0.77}, "mean_basin_volumes_Å3": {"K": 23.2, "Ca": 15.2, "At": 58.1}}, "structure": {"cell": {"a": 4.649, "b": 15.355, "c": 11.923}, "sites": [["K", "4c", 0, 0.2501, 0.25], ["Ca", "4a", 0, 0, 0], ["At", "4c", 0, 0.9268, 0.25], ["At", "8f", 0, 0.3605, 0.5565]], "relaxed_in": "r²SCAN+rVV10", "starting_structure": "a guess, made by putting other elements into another crystal's structure, with its cell estimated from like compounds, by learned potentials and a fit to DFT's volumes"}, "ground_state": {"method": "r²SCAN+rVV10", "program": "our DFT code", "energy_above_hull_meV_per_atom": 3, "magnetic_order": "none"}, "run_times": {"this_property": ["Our DFT code, r²SCAN+rVV10 single point with Bader charges (10 atoms, 96 k-points): 53 s on 4 vCPUs (Intel Xeon)."]}}